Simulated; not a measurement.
{"property": "local vibrational modes of a defect", "host": "Hf₀.₅Zr₀.₅O₂ in hafnia's polar orthorhombic form, with Hf and Zr in alternate (001) planes", "formula": "HfZrO4", "defect": "N on a site of O paired with W on a site of Hf", "symbol": "N_O–W_Hf", "charge": "+1", "space_group_of_the_host": "Pc", "series": ["Local modes of N on a site of O paired with another defect, in Hf₀.₅Zr₀.₅O₂ in hafnia's polar orthorhombic form, with Hf and Zr in alternate (001) planes", "Local modes of N_O–W_Hf in Hf₀.₅Zr₀.₅O₂ in hafnia's polar orthorhombic form, with Hf and Zr in alternate (001) planes, by charge", "Local modes of N_O–W_Hf(+1) across hosts"], "method": "Every value is calculated by DFT, and not measured, in the plane-wave PAW program VASP 6.6.1, and is in the meta-GGA r²SCAN unless it's under another method's name. The cell has 96 sites, on the lattice of r²SCAN in our DFT code, with one mean-value k-point, a cutoff of 500 eV and the PAW files Hf_sv_GW, N_GW_new, O_GW_new, W_sv_GW and Zr_sv_GW. Its charge has a uniform background, and its forces no correction for that. Each run began with a rough one in PBEsol, from neutral atoms, whose mismatch in charge can set off a BRMIX warning there. The form and spin that it starts from were the lowest at this charge in HSE06, in a search of many sites, shapes and spins in our DFT code, on an earlier build, in which this charge is stable for some Fermi levels. That leaves out states whose carrier spreads into the host's bands. Such a search misses a lower form in about 4% of cases. r²SCAN relaxed that start, and moved the light atom (N#1) by ±0.02 Å along three axes. The other force constants began as the perfect supercell's in r²SCAN, with guessed springs for new bonds. Those that a local mode needs were then calculated, by further moves along it, until at least 95% of it lay along calculated moves. That analysis is by our own code. To compare methods, the screened hybrid HSE06 and the GGAs PBEsol and RPBE were each set to relax the defect in that cell, and to move it there along the highest of those modes, up to three (only the highest of a degenerate set), allowing for a small change in their shape. All keep that one lattice. Each method's own would change its values. There is no dispersion term, spin–orbit coupling, temperature or zero-point expansion of the lattice.", "lab_check": "For modes of heavier atoms, r²SCAN passed a check against 45 measured lines in semiconductors, with none in an oxide. It found no mode for one. Its harmonic values of the rest were 2.0% off on average and 9% at worst, and its changes between defects in one host were 8% off, with the right sign in 269 of the 270 that were over 3%. HSE06 was about 2% off, and PBEsol and RPBE 3 to 4% too low. Over both H and heavier atoms, 45 isotope shifts were 4.6% off. Most of the measured lines were read in abstracts, reviews and tables, and no mode in a gap of the host's bands was among them.", "known_error": "In 95 defects in oxides, nitrides and other crystals with wide gaps, a cell of about twice this size changed local modes by 0.5% on average and 2.6% at most, but for one that relaxed otherwise. A 2×2×2 k-mesh changed those of about 120 defects by 0.2% on average and 3% at most. Harder PAW files at 950 eV changed 115 defects' modes by 0.5% on average and 7% at most. Moving every atom changed three defects' by at most 0.2%. A mode near a band's edge can count as local in one cell and not in another, and one can be missed if it's weakly localised, above all in a gap, or if it lies mostly on a displaced neighbour. Under 1,000 cm⁻¹ HSE06's values, which come from its forces, are now and then rough. ", "definitions": "A local mode here lies outside the perfect crystal's phonon bands (over 1% above their top, or in a gap and 2.5% clear of them), and has at least 30% of its kinetic energy on the light atoms and their neighbours. The defect's other atoms may have modes of their own, which are given apart, and only where they were calculated and lie over 2% above the bands. The point group is that of the atoms within about 3 Å of the defect, to 0.05 Å. Modes that it makes degenerate are given as one, at their mean, since the cell's shape and its k-points can split them, and can lower the point group too. Wavenumbers are harmonic unless they're called anharmonic, and are for each element's commonest isotope. Whether a mode shows in infrared absorption or Raman scattering isn't calculated. A light atom's force constants and own wavenumbers are with every other atom held, along its three principal axes, and aren't lines of a spectrum. Its quartiles are those of the wavenumbers among which its kinetic energy along that axis is shared once all atoms move. Inside the host's bands these are rough, since they rest mostly on the perfect crystal's force constants, and are no sharp lines. A small v is a vacancy.", "structure_in_r²SCAN": {"shape": "One N lies on a 3-fold site of O, with 1 W at 1.76 Å, 1 Hf at 2.30 Å, 1 Zr at 2.35 Å and 8 O at 2.64 to 2.92 Å. One W lies on a 7-fold site of Hf, with 1 N at 1.76 Å and 6 O at 1.99 to 2.36 Å. Those two atoms are 1.76 Å apart.", "point_group": "C1", "atoms_Å": {"N#1": "0.000 0.000 0.000", "W#2": "0.816 -1.418 0.642", "Hf#3": "-1.825 1.220 0.685", "Zr#4": "0.527 1.216 -1.935", "O#5": "2.581 -0.550 0.062", "O#6": "-0.751 -2.496 -0.584", "O#7": "-0.737 2.506 -0.597", "O#8": "-2.684 -0.465 -0.052", "O#9": "1.306 -0.564 2.374", "O#10": "-1.302 0.258 2.518"}, "largest_force_left_eV/Å": 0.004}, "electrons_in_r²SCAN": {"net_spin_μB": 0, "least_gap_within_one_spin_at_the_k_point_eV": 3.44, "energies_of_other_net_spins_above_it_unrelaxed_eV": {"2 μB": 3.03}}, "top_of_the_host's_phonon_bands_in_r²SCAN": "784 cm⁻¹, from the force constants of a perfect cell of 144 sites. Those lack the long-range field of the longest longitudinal optical waves, which may lie higher, or in a gap. Without that field a gap among the optical bands can also close, and a mode in it then isn't listed.", "local_modes": [{"r²SCAN_wavenumber_cm⁻¹": 989, "degeneracy": 1, "lies": "26% above the host's phonon bands", "motion": "It mainly stretches W#2–N#1.", "shares_of_its_kinetic_energy": {"N#1": 0.88, "W#2": 0.04}, "moves_for_a_longest_of_1": {"N#1": "-0.49 0.80 -0.36", "W#2": "0.03 -0.05 0.02", "O#5": "0.08 0.06 -0.02", "O#6": "-0.04 -0.01 -0.03", "O#7": "0.02 -0.08 0.03", "O#8": "0.05 0.05 0.01", "O#9": "0.01 0.06 0.07"}, "changes_of_bonds_with_those_moves": {"N#1–W#2": 1.06, "N#1–Hf#3": -0.7, "N#1–Zr#4": -0.59, "N#1–O#5": 0.72, "N#1–O#6": 0.56, "N#1–O#7": -1.04, "N#1–O#8": -0.4, "N#1–O#9": 0.75}, "isotopes_in_r²SCAN": [{"change": "¹⁵N in place of ¹⁴N at N#1", "wavenumber_cm⁻¹": 960, "shift_cm⁻¹": -29.1}], "by_method_cm⁻¹": {"r²SCAN": 989, "HSE06": 1021, "PBEsol": 959, "RPBE": 967}, "methods'_range_as_%_of_their_mean": 6.3}], "light_atoms_in_r²SCAN": [{"atom": "N#1", "neighbours_Å": {"W#2": 1.758, "Hf#3": 2.3, "Zr#4": 2.345, "O#5": 2.64, "O#6": 2.671, "O#7": 2.68, "O#8": 2.724, "O#9": 2.767, "O#10": 2.847}, "principal_axes": [{"axis": "-0.49 0.80 -0.36", "force_constant_eV/Å²": 45.5, "own_wavenumber_cm⁻¹": 940, "quartiles_cm⁻¹": [990, 990, 990]}, {"axis": "0.85 0.33 -0.42", "force_constant_eV/Å²": 9.58, "own_wavenumber_cm⁻¹": 431, "quartiles_cm⁻¹": [340, 420, 500]}, {"axis": "0.21 0.51 0.84", "force_constant_eV/Å²": 7.57, "own_wavenumber_cm⁻¹": 383, "quartiles_cm⁻¹": [300, 340, 450]}]}], "bonds_by_method_Å": {"N#1–W#2": {"r²SCAN": 1.758, "HSE06": 1.742, "PBEsol": 1.77, "RPBE": 1.77}}, "host_crystal": {"primitive_cell_Å": ["0.0000 5.0511 0.0000", "-0.0077 0.0000 5.0781", "5.2654 0.0000 -0.0080"], "supercell_matrices": {"96 sites": [[0, 0, 2], [1, 2, 0], [-2, 0, 1]]}}, "run_times": ["r²SCAN relaxation, force constants and local modes, in VASP, in the small cell (96 atoms): 2,411 s on 16 vCPUs (Intel Xeon).", "HSE06 relaxation and displacements, in VASP, in the small cell (96 atoms): 4,307 s on 32 vCPUs (AMD EPYC).", "PBEsol relaxation and displacements, in VASP, in the small cell (96 atoms): 1,201 s on 16 vCPUs (Intel Xeon).", "RPBE relaxation and displacements, in VASP, in the small cell (96 atoms): 668 s on 16 vCPUs (AMD EPYC).", "r²SCAN single point at another spin, in VASP, in the small cell (96 atoms): 274 s on 16 vCPUs (Intel Xeon)."]}